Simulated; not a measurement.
{"material": "amorphous As₁₄Si₁₄Te₇₂", "family": "chalcogenide glasses", "design": {"Ge": 0, "As": 14, "Sb": 0, "Si": 14, "Ga": 0, "chalcogens": {"Te": 100}}, "nominal_atomic_percent": {"As": 14, "Si": 14, "Te": 72.0}, "method": "One small cell of this glass, which a learned potential quenched from the melt. r²SCAN-D3 in the DFT code relaxed the atoms without spin, in a cell whose volume the potential had set, and HSE06 was run on the result. A gap lies between a cell's highest filled and lowest empty levels at Γ. The gap without tail states leaves about four orbitals per hundred atoms out of each band. The formation energy is from the elements' crystals, with no correction. The quench is many orders of magnitude faster than any real melt's, and the glass has no hydrogen or pores, so a deposited film may be denser or lighter. This composition may crystallise or unmix when it is really melted. In tests r²SCAN-D3 lowered the potential's resting cells by 20 to 75 meV/atom, so the potential's structures are approximate.", "check_against_measurements": "None of these values has been checked against measurements.", "atoms_in_the_cell": {"As": 10, "Si": 11, "Te": 55}, "shows_crystalline_order": false, "formation_energy_ev_per_atom": 0.08, "r2scan_gap_ev": 0.676, "r2scan_gap_without_tail_states_ev": 1.041, "hse06_gap_ev": 1.034, "hse06_gap_without_tail_states_ev": 1.42, "relaxation": {"converged": true, "steps": 40, "energy_change_ev": -2.176, "largest_force_left_ev_per_angstrom": 0.023}, "structure_from_the_learned_potential": {"cubic_cell_side_angstrom": 13.858, "positions_angstrom": {"As": [[9.461, 0.502, 9.465], [3.433, 9.198, 1.372], [3.869, 6.754, 1.578], [4.667, 12.872, 8.967], [11.669, 7.93, 6.977], [10.91, 11.945, 11.876], [1.923, 0.052, 2.312], [8.682, 12.581, 11.018], [13.673, 7.506, 0.63], [13.833, 1.443, 3.054]], "Si": [[12.693, 5.845, 6.26], [4.307, 13.281, 5.517], [10.854, 12.863, 8.217], [9.722, 1.933, 12.793], [2.03, 4.338, 12.07], [9.212, 8.609, 10.814], [9.068, 6.894, 4.088], [3.787, 1.474, 2.72], [7.027, 7.631, 3.207], [1.248, 7.459, 12.556], [6.116, 9.296, 10.039]], "Te": [[11.168, 2.165, 6.344], [7.161, 2.597, 1.567], [6.911, 6.561, 0.949], [7.084, 7.324, 11.294], [8.016, 0.12, 13.19], [10.914, 7.062, 9.962], [12.419, 4.213, 0.196], [4.505, 2.597, 0.58], [11.972, 4.227, 8.06], [4.888, 7.149, 4.532], [1.99, 12.674, 4.661], [12.535, 13.015, 3.577], [1.333, 6.186, 6.396], [1.315, 6.411, 2.496], [12.888, 0.256, 7.417], [10.932, 2.077, 1.14], [4.534, 8.421, 8.305], [1.973, 0.369, 11.315], [4.168, 5.729, 9.286], [2.034, 12.601, 9.078], [6.572, 3.922, 4.012], [5.657, 13.769, 3.479], [5.626, 4.782, 7.058], [11.401, 1.447, 10.953], [7.938, 3.905, 8.244], [12.392, 5.034, 3.887], [1.121, 9.63, 11.3], [0.14, 5.706, 11.071], [10.018, 9.698, 12.949], [5.764, 10.277, 0.665], [8.568, 4.142, 12.248], [3.593, 6.365, 12.695], [5.167, 11.323, 6.872], [3.518, 9.56, 3.982], [5.06, 11.061, 11.433], [9.468, 4.414, 4.154], [9.929, 13.734, 4.072], [0.937, 11.56, 13.334], [10.735, 8.054, 2.613], [2.981, 2.853, 10.279], [9.06, 7.647, 6.454], [11.903, 11.035, 9.608], [7.312, 10.127, 3.026], [6.833, 2.781, 10.476], [9.754, 6.164, 0.53], [12.657, 9.293, 4.896], [0.68, 10.343, 6.806], [9.467, 12.015, 6.263], [8.282, 10.141, 8.946], [4.512, 1.195, 7.272], [0.928, 2.397, 5.339], [1.257, 3.037, 0.221], [13.684, 10.026, 1.514], [0.77, 8.064, 8.427], [3.339, 3.403, 4.313]]}}, "structure_relaxed_by_dft": {"cubic_cell_side_angstrom": 13.858, "positions_angstrom": {"As": [[9.514, 0.538, 9.605], [3.453, 8.751, 1.129], [4.107, 6.281, 1.405], [4.653, 13.362, 9.333], [11.486, 7.995, 7.011], [10.807, 11.999, 12.109], [1.997, 13.528, 2.681], [8.641, 12.567, 11.101], [0.113, 7.337, 0.719], [0.144, 1.303, 3.156]], "Si": [[12.286, 5.787, 6.457], [4.577, 13.45, 5.539], [10.96, 12.88, 8.441], [9.752, 1.813, 12.864], [1.684, 3.964, 11.984], [8.81, 8.694, 11.105], [9.099, 6.939, 4.124], [3.851, 1.136, 2.718], [7.25, 7.608, 2.887], [1.302, 7.256, 12.497], [6.133, 9.709, 9.568]], "Te": [[10.962, 2.127, 6.531], [6.918, 2.597, 1.266], [7.674, 6.355, 0.68], [6.485, 7.656, 10.947], [8.104, 0.017, 13.386], [10.678, 7.117, 10.859], [11.98, 4.482, 0.29], [4.196, 2.307, 0.532], [11.125, 4.331, 8.192], [5.017, 6.933, 4.018], [2.271, 12.511, 5.107], [12.733, 12.866, 3.488], [0.937, 5.849, 6.765], [1.658, 5.841, 2.243], [12.875, 0.4, 7.591], [10.713, 2.259, 1.27], [4.818, 9.285, 7.444], [1.708, 0.319, 11.169], [4.041, 6.735, 8.264], [2.177, 12.702, 8.822], [6.437, 3.983, 3.628], [5.877, 13.654, 3.384], [5.831, 4.989, 7.046], [11.528, 1.2, 11.174], [7.648, 4.169, 8.917], [12.341, 5.014, 4.077], [1.668, 9.461, 11.307], [13.777, 5.58, 11.149], [9.159, 10.09, 13.178], [5.681, 10.018, 0.487], [8.794, 4.013, 11.992], [3.436, 5.838, 12.488], [6.067, 12.362, 7.288], [3.404, 9.279, 3.674], [5.173, 11.477, 11.101], [9.59, 4.482, 4.017], [10.162, 13.49, 4.227], [1.669, 11.181, 13.548], [10.715, 8.417, 2.903], [2.514, 2.729, 9.975], [8.915, 7.87, 6.415], [12.022, 11.1, 9.931], [7.16, 10.123, 2.786], [6.238, 3.225, 11.192], [10.42, 7.085, 0.25], [12.915, 9.062, 5.024], [0.595, 10.162, 7.106], [9.834, 11.791, 6.384], [8.59, 10.198, 9.074], [4.799, 1.817, 6.682], [0.91, 2.259, 5.484], [0.898, 2.371, 13.725], [13.514, 9.94, 1.043], [0.648, 7.848, 8.664], [3.473, 3.06, 4.512]]}}, "run_times": ["a learned potential's quench at 0.5 K/ps in LAMMPS, 4 melts to a run, 4 runs (400 atoms): 5,758 to 5,850 s each on 4 vCPUs (AMD EPYC).", "a learned potential's quench of 6 small cells in LAMMPS (82 atoms): 227 s on 4 vCPUs (AMD EPYC).", "r²SCAN-D3 relaxation, 6 runs (76 to 82 atoms): 143 to 604 s each on 16 vCPUs (AMD EPYC, Intel Xeon).", "r²SCAN-D3 single point, 6 runs (76 to 82 atoms): 10 to 29 s each on 16 vCPUs (AMD EPYC, Intel Xeon).", "HSE06 single point, 5 runs (76 to 82 atoms): 48 to 113 s each on 16 vCPUs (Intel Xeon).", "HSE06 single point (81 atoms): 940 s on 16 vCPUs (Intel Xeon)."]}